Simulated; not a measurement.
{"material": "Pmc2₁ AlInN₂(010) [wurtzite (10-10)] on R-3c Ga₂O₃(01-12)", "family": "junctions of semiconductors and insulators", "design": {"substrate": "Ga2O3 R-3c", "film": "AlInN2", "fit": 1}, "method": "One abrupt interface between two stoichiometric slabs in vacuum, at 0 K, with the film strained to the substrate. Indices are on the axes of each space group's standard setting. Each crystal was relaxed beforehand in r²SCAN+rVV10 in VASP. The learned potential PET-MAD ranked its faces and endings, and with D3 chose the arrangement, and but for magnetic metals and some other magnets set the film's thinning and inner displacements and each slab's far face, which DFT holds as they are. r²SCAN+rVV10 in our DFT code (PAW, 480 eV, dipole correction) relaxed up to 6 Å on each side of the interface, and the same atoms of each slab alone, for up to three pairs of endings. The values are those of the pair with the highest work of separation less the cost of its two cuts, which is the potential's less what the bare slabs gain in DFT. Band edges are those of the unstrained bulk crystals in HSE06, plus any spin–orbit shift from r²SCAN in VASP, lined up by the atoms' potentials in each slab's middle, and followed to the interface along any field there.", "check_against_measurements": {"summary": "The valence offsets were compared with published measurements on 103 pairs, whatever face was measured, and the conduction offsets on 40, many of them derived from measured gaps. They were 0.91 and 0.93 eV off (root mean square). Half of the valence offsets were within 0.38 eV, but 19 missed by over 1 eV, and the worst by 3.9 eV. Sorted afterwards, those with a face that is said to be made neutral by a partly filled plane, or with a warning of a field, did no better than predicting no change, and those with a gap of over 6 eV were about 1.2 eV off. The work and the dipole are unchecked. About a fifth of the library was added after this comparison: most of its magnets, ordered alloys and semimetals, every crystal of over 24 atoms, and those with Pr, Nd or a noble gas.", "properties": {"valence offset": {"bar": "missed, with a mean error in a change of 0.92 eV, against a bar of 0.35 and 1.76 for predicting no change", "least_change_taken_as_resolved": "0.95 eV"}, "conduction offset": {"bar": "missed, with a mean error in a change of 0.70 eV, against a bar of 0.35 and 1.42 for predicting no change", "least_change_taken_as_resolved": "0.95 eV"}}}, "known_limit": "Our DFT code often warns that a k-mesh, which is shifted off Γ, lacks the crystal's symmetry. For 107 bulk crystals with that warning, the HSE06 gaps were within 0.1 eV of VASP's. Its effect on the slabs is untested.", "warnings": ["Under this face, AlInN₂'s ordered cell has planes with unlike shares of In and Al, where a random alloy's are alike. So its bare levels and the values belong to this ordering and ending, and needn't be the alloy's.", "AlInN₂ is a small ordered cell, which stands for a crystal whose mixed atoms are usually disordered. Its gap and band edges may differ from a random one's by a few tenths of an eV.", "Nothing tests how far the two crystals would react in time, or whether this interface could be grown. Other faces, endings or oxygen contents can give very different values."], "caution": "Some of these results are doubtful; see the notes after them.", "substrate": {"formula": "Ga2O3", "space_group": "R-3c", "lattice_lengths_A": [4.985, 4.985, 13.421], "face": "(01-12)", "cells_in_the_ending": 1, "outer_planes_before_relaxing": "O₂, Ga₂ at 0.3 Å, O₂ at 1.1 Å, Ga₂ at 1.9 Å", "on_the_relaxed_bare_face": "each element's outermost atom lies at a depth of 0.0 Å for O and 0.4 Å for Ga", "hse06_gap_eV": 4.63, "r2scan_rvv10_gap_without_spin_orbit_coupling_eV": 3.53, "spin_orbit_coupling_included": true, "bare_ionisation_energy_eV": 8.15, "bare_electron_affinity_eV": 3.52}, "film": {"formula": "AlInN2", "space_group": "Pmc2_1", "lattice_lengths_A": [3.288, 5.762, 5.368], "face": "(010)", "cells_in_the_ending": 1, "outer_planes_before_relaxing": "InN, AlN at 1.0 Å, AlN at 2.7 Å", "on_the_relaxed_bare_face": "each element's outermost atom lies at a depth of 0.0 Å for N, 0.1 Å for In and 0.8 Å for Al", "note": "The lattice lengths are the unstrained crystal's, and the bare levels the strained film's.", "hse06_gap_eV": 2.51, "r2scan_rvv10_gap_without_spin_orbit_coupling_eV": 1.75, "spin_orbit_coupling_included": true, "bare_ionisation_energy_eV": 6.01, "bare_electron_affinity_eV": 3.49}, "fit": "3 cells of AlInN₂(010) on 2 of Ga₂O₃(01-12), with [001] along [01-1-1], in 53.0 Å² and 196 atoms; the film is strained by +1.1% and −0.9% in the plane and +0.0% along its normal", "values": {"valence_offset_eV": 1.74, "conduction_offset_eV": -0.38, "work_of_separation_J_per_m2": 1.48, "shortest_distance_across_A": 1.96, "interface_dipole_eV": -0.4, "alignment": "straddling (type I), with the lower conduction edge in AlInN₂ and the higher valence edge in AlInN₂"}, "standard_errors": {}, "definitions": {"valence_offset_eV": "The film's valence edge less the substrate's.", "conduction_offset_eV": "The film's conduction edge less the substrate's.", "work_of_separation_J_per_m2": "The energy to part the interface into two relaxed slabs, with the film still strained.", "shortest_distance_across_A": "The shortest distance between an atom of the substrate and one of the film.", "interface_dipole_eV": "How far joining raises the film's levels against the substrate's, from where a common vacuum level puts them."}, "search": ["the learned potential PET-MAD, with D3's dispersion, relaxed 32 placings, and has a work of separation of 1.44 J/m² for this one", "Ga₂O₃ ends, before relaxing and in one cell of its face, in O₂, Ga₂ at 0.3 Å, O₂ at 1.1 Å, Ga₂ at 1.9 Å", "AlInN₂ ends, before relaxing and in one cell of its face, in InN, AlN at 1.0 Å, AlN at 2.7 Å", "AlInN₂'s indices are on its ordered cell's axes, and its (010) is the (10-10) face of its parent wurtzite"], "other_endings": [], "bonding": "shortest distance across 1.96 Å (N–Ga, the film's atom first); contacts within 1.17 times their covalent radii and 0.7 Å of both atoms' shortest: N–Ga 3.8 per nm² at 1.96 Å, In–O 5.7 per nm² at 2.13–2.26 Å, In–Ga 1.9 per nm² at 2.95 Å", "structure": {"cell_A": [[0.0, 5.32, 0.0], [-9.971, 0.0, 0.0], [0.0, 0.0, 53.76]], "symbols": "O O Ga Ga O O Ga Ga O O O O Ga Ga O O Ga Ga O O O O Ga Ga O O Ga Ga O O O O Ga Ga O O Ga Ga O O O O Ga Ga O O Ga Ga O O O O Ga Ga O O Ga Ga O O O O Ga Ga O O Ga Ga O O O O Ga Ga O O Ga Ga O O O O Ga Ga O O Ga Ga O O O O Ga Ga O O Ga Ga O O In N Al N N Al N In In N Al N N Al N In In N Al N N Al N In In N Al N N Al N In In N Al N N Al N In In N Al N N Al N In In N Al N N Al N In In N Al N N Al N In In N Al N N Al N In In N Al N N Al N In In N Al N N Al N In In N Al N N Al N In", "substrate_atoms": 100, "positions_from_the_learned_potential_A": [[-4.25, 3.52, 7.06], [-3.22, 0.87, 7.06], [-2.67, 2.64, 7.49], [-9.79, 5.3, 7.49], [-0.96, 1.43, 8.05], [-1.53, 4.09, 8.05], [-0.04, 2.93, 8.86], [-2.45, 0.27, 8.86], [-3.27, 2.19, 9.29], [-4.2, 4.85, 9.29], [-1.72, 0.43, 10.65], [-0.77, 3.09, 10.65], [-9.97, 4.99, 11.02], [-2.49, 2.33, 11.02], [-3.47, 3.79, 11.77], [-4.01, 1.13, 11.77], [-2.49, 5.26, 12.54], [-0.0, 2.6, 12.54], [-0.76, 4.5, 12.88], [-1.74, 1.84, 12.88], [-4.23, 2.76, 14.3], [-3.25, 0.1, 14.3], [-2.49, 2.0, 14.64], [-0.0, 4.66, 14.64], [-0.98, 0.81, 15.41], [-1.51, 3.47, 15.41], [-0.0, 2.28, 16.17], [-2.49, 4.94, 16.17], [-3.25, 1.52, 16.51], [-4.23, 4.18, 16.51], [-1.74, 5.1, 17.94], [-0.76, 2.44, 17.94], [-0.0, 4.33, 18.27], [-2.49, 1.67, 18.27], [-3.49, 3.14, 19.02], [-4.02, 0.5, 19.0], [-2.5, 4.58, 19.74], [-9.95, 1.94, 19.75], [-0.77, 3.82, 20.18], [-1.69, 1.17, 20.1], [-4.23, 2.06, 21.51], [-3.24, 4.83, 21.44], [-2.57, 1.23, 21.76], [-9.94, 3.99, 21.89], [-1.14, 5.29, 22.84], [-1.67, 2.52, 22.75], [-0.04, 1.52, 23.16], [-2.36, 3.95, 23.79], [-3.57, 0.99, 24.28], [-4.17, 3.64, 23.55], [-9.24, 3.52, 7.06], [-8.21, 0.87, 7.06], [-7.65, 2.64, 7.49], [-4.81, 5.3, 7.49], [-5.94, 1.43, 8.05], [-6.52, 4.09, 8.05], [-5.03, 2.93, 8.86], [-7.43, 0.27, 8.86], [-8.26, 2.19, 9.29], [-9.19, 4.85, 9.29], [-6.71, 0.43, 10.65], [-5.75, 3.09, 10.65], [-4.98, 4.99, 11.02], [-7.48, 2.33, 11.02], [-8.46, 3.79, 11.77], [-8.99, 1.13, 11.77], [-7.48, 5.26, 12.54], [-4.99, 2.6, 12.54], [-5.74, 4.5, 12.88], [-6.72, 1.84, 12.88], [-9.21, 2.76, 14.3], [-8.23, 0.1, 14.3], [-7.48, 2.0, 14.64], [-4.99, 4.66, 14.64], [-5.97, 0.81, 15.41], [-6.5, 3.47, 15.41], [-4.99, 2.28, 16.17], [-7.48, 4.94, 16.17], [-8.23, 1.52, 16.51], [-9.21, 4.18, 16.51], [-6.72, 5.1, 17.94], [-5.74, 2.44, 17.94], [-4.99, 4.33, 18.27], [-7.48, 1.67, 18.27], [-8.46, 3.14, 19.04], [-8.99, 0.47, 19.01], [-7.49, 4.61, 19.83], [-5.02, 1.97, 19.8], [-5.75, 3.87, 20.24], [-6.73, 1.2, 20.19], [-9.2, 1.99, 21.5], [-8.25, 4.74, 21.57], [-7.45, 1.22, 22.02], [-4.96, 4.3, 21.95], [-5.94, 0.33, 22.82], [-6.67, 2.8, 23.03], [-4.91, 1.92, 23.3], [-7.85, 3.97, 23.95], [-8.45, 0.64, 23.84], [-9.53, 3.28, 23.66], [-5.04, 3.33, 46.56], [-5.03, 1.29, 46.7], [-6.7, 0.83, 45.92], [-6.7, 4.28, 45.69], [-6.7, 1.62, 44.16], [-6.7, 3.49, 43.95], [-5.03, 4.0, 43.14], [-5.03, 0.86, 43.07], [-5.03, 3.51, 41.04], [-5.03, 1.33, 40.96], [-6.7, 0.84, 40.1], [-6.7, 4.29, 39.95], [-6.7, 1.63, 38.4], [-6.7, 3.5, 38.25], [-5.03, 3.99, 37.4], [-5.03, 0.85, 37.31], [-5.03, 3.51, 35.28], [-5.03, 1.33, 35.2], [-6.7, 0.84, 34.34], [-6.7, 4.29, 34.2], [-6.7, 1.63, 32.64], [-6.7, 3.5, 32.49], [-5.03, 3.99, 31.64], [-5.03, 0.85, 31.55], [-5.02, 3.52, 29.54], [-5.04, 1.34, 29.48], [-6.7, 0.82, 28.65], [-6.73, 4.27, 28.55], [-6.66, 1.61, 26.93], [-6.65, 3.49, 26.83], [-5.05, 3.99, 26.15], [-4.95, 0.72, 25.99], [-8.36, 3.33, 46.56], [-8.36, 1.29, 46.7], [-0.05, 0.83, 45.92], [-0.05, 4.28, 45.69], [-0.05, 1.62, 44.16], [-0.05, 3.49, 43.95], [-8.36, 4.0, 43.14], [-8.36, 0.86, 43.07], [-8.36, 3.51, 41.04], [-8.36, 1.33, 40.96], [-0.05, 0.84, 40.1], [-0.05, 4.29, 39.95], [-0.05, 1.63, 38.4], [-0.05, 3.5, 38.25], [-8.36, 3.99, 37.4], [-8.36, 0.85, 37.31], [-8.36, 3.51, 35.28], [-8.36, 1.33, 35.2], [-0.05, 0.84, 34.34], [-0.05, 4.29, 34.2], [-0.05, 1.63, 32.64], [-0.05, 3.5, 32.49], [-8.36, 3.99, 31.64], [-8.36, 0.85, 31.55], [-8.42, 3.52, 29.52], [-8.4, 1.34, 29.41], [-0.08, 0.84, 28.53], [-0.07, 4.29, 28.28], [-0.13, 1.64, 26.75], [-0.05, 3.52, 26.51], [-8.21, 4.0, 25.89], [-8.32, 0.84, 25.94], [-1.71, 3.33, 46.56], [-1.71, 1.29, 46.7], [-3.37, 0.83, 45.92], [-3.37, 4.28, 45.69], [-3.37, 1.62, 44.16], [-3.37, 3.49, 43.95], [-1.71, 4.0, 43.14], [-1.71, 0.86, 43.07], [-1.71, 3.51, 41.04], [-1.71, 1.33, 40.96], [-3.37, 0.84, 40.1], [-3.37, 4.29, 39.95], [-3.37, 1.63, 38.4], [-3.37, 3.5, 38.25], [-1.71, 3.99, 37.4], [-1.71, 0.85, 37.31], [-1.71, 3.51, 35.28], [-1.71, 1.33, 35.2], [-3.37, 0.84, 34.34], [-3.37, 4.29, 34.2], [-3.37, 1.63, 32.64], [-3.37, 3.5, 32.49], [-1.71, 3.99, 31.64], [-1.71, 0.85, 31.55], [-1.66, 3.52, 29.52], [-1.67, 1.35, 29.47], [-3.35, 0.84, 28.69], [-3.32, 4.31, 28.51], [-3.36, 1.67, 27.06], [-3.41, 3.51, 26.79], [-1.82, 4.03, 25.69], [-1.9, 0.89, 25.81]], "relaxed_positions_A": [[-4.25, 3.52, 7.06], [-3.22, 0.87, 7.06], [-2.67, 2.64, 7.49], [-9.79, 5.3, 7.49], [-0.96, 1.43, 8.05], [-1.53, 4.09, 8.05], [-0.04, 2.93, 8.86], [-2.45, 0.27, 8.86], [-3.27, 2.19, 9.29], [-4.2, 4.85, 9.29], [-1.72, 0.43, 10.65], [-0.77, 3.09, 10.65], [-9.97, 4.99, 11.02], [-2.49, 2.33, 11.02], [-3.47, 3.79, 11.77], [-4.01, 1.13, 11.77], [-2.49, 5.26, 12.54], [0.0, 2.6, 12.54], [-0.76, 4.5, 12.88], [-1.74, 1.84, 12.88], [-4.23, 2.76, 14.3], [-3.25, 0.1, 14.3], [-2.49, 2.0, 14.64], [0.0, 4.66, 14.64], [-0.98, 0.81, 15.41], [-1.51, 3.47, 15.41], [0.0, 2.28, 16.17], [-2.49, 4.94, 16.17], [-3.25, 1.52, 16.51], [-4.23, 4.18, 16.51], [-1.74, 5.1, 17.94], [-0.76, 2.44, 17.94], [0.0, 4.33, 18.27], [-2.49, 1.67, 18.27], [-3.48, 3.14, 19.01], [-4.02, 0.5, 18.99], [-2.5, 4.59, 19.75], [-9.95, 1.94, 19.75], [-0.77, 3.83, 20.17], [-1.7, 1.18, 20.1], [-4.23, 2.06, 21.5], [-3.25, 4.83, 21.44], [-2.56, 1.22, 21.79], [-9.94, 4.0, 21.89], [-1.13, 5.31, 22.83], [-1.66, 2.55, 22.74], [-0.03, 1.54, 23.15], [-2.37, 3.96, 23.79], [-3.55, 0.97, 24.24], [-4.17, 3.62, 23.54], [-9.24, 3.52, 7.06], [-8.21, 0.87, 7.06], [-7.65, 2.64, 7.49], [-4.81, 5.3, 7.49], [-5.94, 1.43, 8.05], [-6.52, 4.09, 8.05], [-5.03, 2.93, 8.86], [-7.43, 0.27, 8.86], [-8.26, 2.19, 9.29], [-9.19, 4.85, 9.29], [-6.71, 0.43, 10.65], [-5.75, 3.09, 10.65], [-4.98, 4.99, 11.02], [-7.48, 2.33, 11.02], [-8.46, 3.79, 11.77], [-8.99, 1.13, 11.77], [-7.48, 5.26, 12.54], [-4.99, 2.6, 12.54], [-5.74, 4.5, 12.88], [-6.72, 1.84, 12.88], [-9.21, 2.76, 14.3], [-8.23, 0.1, 14.3], [-7.48, 2.0, 14.64], [-4.99, 4.66, 14.64], [-5.97, 0.81, 15.41], [-6.5, 3.47, 15.41], [-4.99, 2.28, 16.17], [-7.48, 4.94, 16.17], [-8.23, 1.52, 16.51], [-9.21, 4.18, 16.51], [-6.72, 5.1, 17.94], [-5.74, 2.44, 17.94], [-4.99, 4.33, 18.27], [-7.48, 1.67, 18.27], [-8.46, 3.14, 19.02], [-8.99, 0.47, 19.0], [-7.49, 4.61, 19.83], [-5.02, 1.96, 19.8], [-5.75, 3.87, 20.23], [-6.73, 1.2, 20.18], [-9.19, 2.0, 21.49], [-8.26, 4.75, 21.55], [-7.45, 1.22, 22.02], [-4.97, 4.29, 21.95], [-5.94, 0.33, 22.81], [-6.66, 2.81, 22.99], [-4.9, 1.9, 23.29], [-7.82, 3.98, 23.95], [-8.44, 0.66, 23.82], [-9.51, 3.3, 23.64], [-5.04, 3.33, 46.57], [-5.04, 1.3, 46.71], [-6.7, 0.84, 45.94], [-6.71, 4.28, 45.7], [-6.71, 1.63, 44.17], [-6.7, 3.49, 43.96], [-5.04, 4.01, 43.15], [-5.04, 0.87, 43.08], [-5.04, 3.52, 41.05], [-5.04, 1.34, 40.97], [-6.7, 0.84, 40.11], [-6.7, 4.29, 39.97], [-6.7, 1.63, 38.41], [-6.7, 3.5, 38.26], [-5.04, 4.0, 37.41], [-5.04, 0.86, 37.32], [-5.04, 3.52, 35.29], [-5.04, 1.34, 35.21], [-6.7, 0.84, 34.35], [-6.7, 4.29, 34.21], [-6.7, 1.63, 32.65], [-6.7, 3.5, 32.5], [-5.04, 4.0, 31.65], [-5.04, 0.86, 31.56], [-5.02, 3.53, 29.54], [-5.05, 1.35, 29.48], [-6.7, 0.83, 28.65], [-6.73, 4.28, 28.55], [-6.66, 1.62, 26.93], [-6.64, 3.5, 26.83], [-5.06, 3.99, 26.12], [-4.96, 0.72, 25.98], [-8.37, 3.33, 46.57], [-8.37, 1.3, 46.71], [-0.06, 0.84, 45.94], [-0.06, 4.28, 45.7], [-0.06, 1.63, 44.17], [-0.06, 3.49, 43.96], [-8.37, 4.01, 43.15], [-8.37, 0.87, 43.08], [-8.37, 3.52, 41.05], [-8.37, 1.34, 40.97], [-0.06, 0.84, 40.11], [-0.06, 4.29, 39.97], [-0.06, 1.63, 38.41], [-0.06, 3.5, 38.26], [-8.37, 4.0, 37.41], [-8.37, 0.86, 37.32], [-8.37, 3.52, 35.29], [-8.37, 1.34, 35.21], [-0.06, 0.84, 34.35], [-0.06, 4.29, 34.21], [-0.06, 1.63, 32.65], [-0.06, 3.5, 32.5], [-8.37, 4.0, 31.65], [-8.37, 0.86, 31.56], [-8.43, 3.53, 29.52], [-8.41, 1.35, 29.41], [-0.09, 0.85, 28.53], [-0.07, 4.3, 28.27], [-0.13, 1.65, 26.74], [-0.06, 3.54, 26.51], [-8.21, 4.01, 25.88], [-8.32, 0.86, 25.94], [-1.72, 3.33, 46.57], [-1.72, 1.3, 46.71], [-3.38, 0.84, 45.94], [-3.38, 4.28, 45.7], [-3.38, 1.63, 44.17], [-3.38, 3.49, 43.96], [-1.72, 4.01, 43.15], [-1.72, 0.87, 43.08], [-1.72, 3.52, 41.05], [-1.72, 1.34, 40.97], [-3.38, 0.84, 40.11], [-3.38, 4.29, 39.97], [-3.38, 1.63, 38.41], [-3.38, 3.5, 38.26], [-1.72, 4.0, 37.41], [-1.72, 0.86, 37.32], [-1.72, 3.52, 35.29], [-1.72, 1.34, 35.21], [-3.38, 0.84, 34.35], [-3.38, 4.29, 34.21], [-3.38, 1.63, 32.65], [-3.38, 3.5, 32.5], [-1.72, 4.0, 31.65], [-1.72, 0.86, 31.56], [-1.67, 3.53, 29.52], [-1.67, 1.35, 29.47], [-3.36, 0.85, 28.69], [-3.33, 4.31, 28.51], [-3.37, 1.68, 27.05], [-3.43, 3.52, 26.78], [-1.82, 4.03, 25.68], [-1.91, 0.89, 25.8]], "largest_force_eV_per_A": 0.028}, "notes_on_the_results": {"warnings": ["The crystals have begun to react or mix, and the values include that. These atoms have lost at least half of their shortest bonds to their own crystal, and are bonded to the other: 1 O of Ga₂O₃ (from Ga to In)."]}, "run_times": ["structure search with the learned potential PET-MAD and D3 (196 atoms): 636 s on 16 vCPUs (AMD EPYC).", "r²SCAN+rVV10 potentials and edges of a bulk crystal in our DFT code, 2 runs (8 to 10 atoms): 5 s each on 16 vCPUs (AMD EPYC).", "HSE06 band edges of a bulk crystal in our DFT code, 2 runs (8 to 10 atoms): 7 to 9 s each on 16 vCPUs (AMD EPYC).", "r²SCAN+rVV10 relaxation of a slab in our DFT code, 3 runs (96 to 196 atoms): 66 to 698 s each on 16 vCPUs (AMD EPYC, Intel Xeon).", "r²SCAN+rVV10 single point of a slab in our DFT code, 3 runs (96 to 196 atoms): 34 to 121 s each on 16 vCPUs (AMD EPYC)."]}